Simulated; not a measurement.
{"reaction": "VOCl3 + N2H4 → V(NH2NH)(OH)Cl3", "what": "Addition in the gas: the H–NH2NH bond of N2H4 adds across V=O, with NH2NH going to V.", "about": "One reaction of two uncharged molecules in the gas. The first is a precursor for atomic layer or chemical vapour deposition, a fragment of one or the product of its earlier exchanges, and the other a co-reactant, etchant, by-product or radical that it may meet. Such reactions run where doses overlap, and are only analogues of those on a surface. The reaction was listed by rule, so the same pair may react faster in another way, and its molecules may never have been made. Each is taken as a monomer, though some, such as BH3 and many of Al's, dimerise. Formulas show which atoms are joined, and no multiple bonds.", "method": {"program": "PySCF 2.15.1, in Gaussian basis sets with density fitting. Elements beyond Kr have scalar-relativistic core potentials, and lighter ones no relativity.", "search": "The learned potential OrbMol-v2 searched each molecule's shapes, conformers and spins. It sought the path from random guesses with the bonds half made, and by drawing the free molecules together, and followed each saddle down on both sides. Isomers of one complex are taken to interconvert freely.", "structures": "The lowest few forms of each molecule and the lowest path's saddles were relaxed in ωB97X-D3(BJ), in def2-TZVP with def2-SVP on C and H. So were that path's intermediates, and the reactants' complex and the deepest one where the potential binds them by over 34 kJ/mol, in one whole spin. That functional also gave the harmonic vibrations (by finite differences), the dipoles, the Mayer bond orders and the Hirshfeld charges, whose free atoms are spherical, spin-restricted Hartree–Fock ones.", "energies": "Single points on those structures in def2-TZVPD, with no counterpoise correction. ωB97M-V is the main method, and each molecule has the spin that is lowest in it. Open shells are unrestricted, and so is a singlet saddle, pair's complex or molecule with a partly filled d shell, where ωB97X-D3(BJ) finds that lower. Those states were tested for stability only in that functional, from which the others start. The d⁰ molecules of Cr, Ru and Os were tested too, unless a doubt says otherwise, but are taken as open shells only where all four functionals prefer that by 8 kJ/mol or more, since exact exchange favours it. Other singlet molecules are restricted and untested. r²SCAN has no exact exchange, and usually puts barriers too low. Spin–orbit coupling is left out, but for the levels of free O, OH and halogen atoms, which are from separate first-order PBE0 runs in our DFT code.", "CCSD(T)": "On restricted Hartree–Fock orbitals with a frozen core, in def2-TZVPP, plus MP2's change on going to def2-QZVPP. It isn't extrapolated to a complete basis. Transition metals' outer s and p shells, and the d shells of Ga to Br and In to I, are correlated in these valence bases with no counterpoise correction, which overbinds their saddles and complexes (by up to 26 kJ/mol, or 39%, in a few tests in MP2).", "thermal_terms": "Ideal gases at 1 bar, of rigid rotors with unscaled harmonic vibrations, each in one conformer. The entropy of modes under about 100 cm⁻¹ is damped by Grimme's formula. All the methods share these terms.", "rates": "Transition-state theory from the free reactants over each saddle, with Eckart's tunnelling. That is in series with their meeting, as hard spheres 5 Å across, and with the products' parting, by detailed balance with such a meeting (or for a single product, with its falling apart at kT/h). They're forward rates, in the limit of high pressure, with any complex in a steady state. An error of 10 kJ/mol changes one eightfold at 300 °C. The shared entropies' error can be tenfold too, and isn't in the spread."}, "known_errors": ["Against measurements on small molecules, ωB97M-V missed three of our five marks. Its reaction enthalpies are off by 7 kJ/mol on average (8%) in 27 cases with no transition metal, which passed, and by 20 (24%) in 14 with one, which missed. Its 16 rates of abstraction are off threefold on average, which passed. Its 12 other rates are off twentyfold, and their changes between like cases by 106%, which missed. The worst are its only two of transition metals: Ti(NMe2)4 with NH3 is ten million times too slow, for no known reason, and Fe(CO)4 with H2, which changes spin, 20,000 times too fast. Its 20 activation energies are off by 7 kJ/mol (42%), which missed. In that order CCSD(T), which lacks that Ti case, is off by 6%, 16%, elevenfold, eightfold and 21%. Four more cases have no calculated rate. Nearly all the rates are of silanes and germanes, and none is of Mo, W, Ru, Rh or Ir, nor of an exchange between centres, a silylation, an addition to an oxo or a transfer of O.", "In 47 random cases with a rate, most of them small, a separate search from other random starts gave one over ten times higher in 1 (2%), by 300,000 times, and over ten times lower in 2.", "DFT refines only the potential's lowest saddle for a stage, unless that fails. "], "molecules": {"VOCl3": {"spin": "singlet", "charges_e": ["V +0.45"], "dipole_D": 0.34, "symmetry_number": 3}, "N2H4": {"spin": "singlet", "reacting_bonds": ["H–N 1.02 Å, order 0.99"], "dipole_D": 2.04, "symmetry_number": 2}, "V(NH2NH)(OH)Cl3": {"spin": "singlet", "reacting_bonds": ["V–N 1.90 Å, order 1.04; summed over that group's 2 donor atoms, 1.64", "H–O 0.97 Å, order 0.91"], "charges_e": ["V +0.38"], "dipole_D": 7.12, "symmetry_number": 1}}, "the_parted_bond_in_the_product": "H–N 3.66 Å, order 0.00", "reaction_enthalpy_at_298_K_kJ_mol": {"ωB97M-V": 35.8, "PW6B95-D3(BJ)": 26.7, "PBE0-D3(BJ)": 26.8, "r²SCAN-D4": 20.7, "CCSD(T)": 38.1, "range": "17.4 kJ/mol, 59% of their mean size", "signs": "agree"}, "of_which_zero_point_kJ_mol": 3.6, "reaction_entropy_at_298_K_J_mol_K": -169.7, "ωB97M-V_reaction_free_energy_at_1_bar_kJ_mol": {"100 °C": 99.3, "200 °C": 116.1, "300 °C": 132.7, "400 °C": 148.9}, "paths": [{"whole_spin": "singlet", "tries": 208, "path": "The lowest found. A lower one may exist.", "stages": [{"saddle_between": "the reactants' complex and the product, by descents in DFT", "imaginary_mode_cm-1": "1651i", "enthalpy_over_the_free_reactants_at_298_K_kJ_mol": {"ωB97M-V": 95.4, "PW6B95-D3(BJ)": 80.6, "PBE0-D3(BJ)": 74.8, "r²SCAN-D4": 60.2, "CCSD(T)": 86.4, "range": "35.2 kJ/mol, 44% of their mean size", "signs": "agree"}, "of_which_zero_point_kJ_mol": -4.8, "entropy_at_298_K_J_mol_K": -178.8, "parting": ["H–N 1.29 Å, order 0.38"], "forming": ["V–N 2.06 Å, order 0.77; summed over that group's 2 donor atoms, 1.31", "H–O 1.19 Å, order 0.50"], "charge_on_the_first_reactants_atoms_e": -0.42, "structure_Å": "V 0.00 0.00 0.00; Cl -0.69 2.04 0.08; Cl 0.80 -0.19 2.02; Cl -2.18 -0.73 0.22; O 1.34 0.21 -0.96; N 0.27 -2.07 -0.19; H 1.20 -2.47 -0.12; H -0.47 -2.62 0.25; N -0.04 -1.51 -1.41; H 0.91 -0.67 -1.64; H -0.96 -1.77 -1.75"}], "lowest_complexes_found": [{"what": "the reactants' complex", "enthalpy_over_the_free_reactants_at_298_K_kJ_mol": {"ωB97M-V": -70.3, "PW6B95-D3(BJ)": -69.5, "PBE0-D3(BJ)": -73.3, "r²SCAN-D4": -77.0, "range": "7.5 kJ/mol, 10% of their mean size", "signs": "agree"}, "entropy_at_298_K_J_mol_K": -158.5, "parting": ["H–N 1.02 Å, order 0.98"], "forming": ["V–N 2.18 Å, order 0.56; summed over that group's 2 donor atoms, 0.60", "H–O 2.67 Å, order 0.00"], "charge_on_the_first_reactants_atoms_e": -0.29}]}], "rates": {"°C": [100, 200, 300, 400], "log10_rate_constant_cm3_per_molecule_and_s": {"ωB97M-V": [-28.2, -25.6, -23.8, -22.4], "PW6B95-D3(BJ)": [-26.1, -23.9, -22.4, -21.3], "PBE0-D3(BJ)": [-25.3, -23.3, -21.9, -20.8], "r²SCAN-D4": [-23.3, -21.7, -20.6, -19.7], "CCSD(T)": [-27.0, -24.6, -23.0, -21.7], "range": [4.9, 3.9, 3.2, 2.7]}, "ωB97M-V_log10_chance_per_collision": [-18.8, -16.3, -14.5, -13.2], "ωB97M-V_limited_at_300_°C_by": "a saddle", "ωB97M-V_tunnelling_factor_at_the_highest_saddle": [8.8, 3.4, 2.2, 1.8]}, "doubts": ["A single product has to lose its energy in collisions, so at a reactor's low pressure the rate can be far lower, or the product may fall apart in another way."], "run_times": ["search over shapes, conformers and spins, with the learned potential OrbMol-v2, 3 runs (5 to 11 atoms): 15 to 59 s each on 4 vCPUs (AMD EPYC, Intel Xeon).", "ωB97X-D3(BJ) relaxations and vibrations, and single points in four functionals, in PySCF, 2 runs (5 to 11 atoms): 162 to 1,907 s each on 8 vCPUs (AMD EPYC, Intel Xeon).", "ωB97X-D3(BJ) relaxations and vibrations, and single points in four functionals, in PySCF (6 atoms): 35 s on 4 vCPUs (AMD EPYC).", "search for a reaction's path, with the learned potential OrbMol-v2, 2 runs (11 atoms): 207 to 338 s each on 16 vCPUs (AMD EPYC, Intel Xeon).", "ωB97X-D3(BJ) saddle search and vibrations, and single points in four functionals, in PySCF (11 atoms): 1,760 s on 8 vCPUs (AMD EPYC).", "ωB97X-D3(BJ) relaxation of a complex, its vibrations, and single points in four functionals, in PySCF (11 atoms): 1,353 s on 8 vCPUs (Intel Xeon).", "CCSD(T) in a triple-zeta basis, and MP2 in that and a quadruple-zeta one, in PySCF, 2 runs (11 atoms): 2,127 to 2,658 s each on 16 vCPUs (AMD EPYC, Intel Xeon).", "CCSD(T) in a triple-zeta basis, and MP2 in that and a quadruple-zeta one, in PySCF (5 atoms): 396 s on 8 vCPUs (AMD EPYC).", "CCSD(T) in a triple-zeta basis, and MP2 in that and a quadruple-zeta one, in PySCF (6 atoms): 22 s on 4 vCPUs (AMD EPYC)."]}